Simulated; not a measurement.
{"property": "how strain changes a point defect's energies", "host": "zinc-blende CdTe", "formula": "CdTe", "defect": "P on a site of Te paired with a vacancy of Te", "symbol": "P_Te–v_Te", "method": "Plane-wave PAW DFT, in a supercell of 256 sites with one k-point away from Γ, Gaussian smearing of 0.01 eV and no symmetry, at 0 K and without vibrations, dispersion or spin–orbit coupling. Each charge starts from its own lowest site, structure and spin, which a search of many sites, rebonded shapes and random moves had found in r²SCAN and HSE06, without strain and with an older build. Other low shapes or spins were tried again here, and any that came lower was taken. HSE06 relaxed the atoms to 0.005 eV/Å without strain, and to 0.01 at each strain of the series. DD-r²SCAN and r²SCAN each moved the atoms again, without strain. Each method has its own lattice and elastic constants, and its cutoff's middle is 390 eV in HSE06, 450 eV in DD-r²SCAN and 450 eV in r²SCAN. DD-r²SCAN is a dielectric-dependent global hybrid on r²SCAN, whose 13.3% of exact exchange is the inverse of r²SCAN's optical permittivity. Each relaxed cell was searched for lower electronic states. A strained one starts from the unstrained structure and magnetic order, so another form may come lower under strain. Dipoles come from the stress less the perfect supercell's, averaged over the defect's own symmetry. Charged formation energies have Kumagai and Oba's correction, with r²SCAN's static permittivity and its slope in the strain. Their dipoles take the band edge's own slope, in place of the program's estimated offset.", "known_error": "Against measurements, and as a share of their mean size, HSE06 missed the volumes of 12 dopants in Si, Ge, GaAs and diamond by 20% on average, the pressure shifts of 16 levels in Si, Ge, GaAs and InP by 19%, and the traceless dipoles of 6 defects in Si and diamond by 26%, with every clear sign right. Most of those levels' shifts are largely the band's own. No other host was checked, and so no oxide or nitride.", "definitions": "Strain and stress are positive in tension. The conventional cell's a lies along x and its b in the plane of x and y, and tensors are listed as xx, yy, zz, yz, xz and xy. The elastic dipole is minus the formation energy's slope in the strain, with the atoms' chemical potentials fixed. The relaxation volume is that energy's slope in the pressure, where 1 Å³ is 6.24 meV/GPa. It's the crystal's change of volume at a fixed number of sites. An atom's listed neighbours are only its nearest, and may leave out bonds that are over about a tenth longer. So these volumes and the series leave out the new site that a vacancy's atom may take elsewhere, which its formation volume and enthalpy would include. A charged defect's values depend on where its electrons go, and have the Fermi level tied to the valence band's top unless they name the conduction band. Where a strain splits either edge, dipoles and slopes take its mean, while the series takes the highest valence state and the lowest conduction one. Under biaxial strain the crystal is a film on the named plane with a free face, and under uniaxial stress a bar along the named direction with free sides, both by linear elasticity. Slopes are for the printed orientation under each equivalent plane or direction. The series takes at each sign the one that lowers the energy most, as if the defect could turn.", "notes": ["By the search it can also take the charge -1, at which it wasn't strained."], "host_crystal": {"space_group": "F-43m", "a_b_c_Å": {"HSE06": [6.564, 6.564, 6.564], "DD-r²SCAN": [6.542, 6.542, 6.542], "r²SCAN": [6.557, 6.557, 6.557]}, "volume_per_atom_Å3": {"HSE06": 35.35, "DD-r²SCAN": 34.99, "r²SCAN": 35.25}, "bulk_modulus_GPa": {"HSE06": 40, "DD-r²SCAN": 42, "r²SCAN": 40}, "elastic_constants_in_HSE06_GPa": {"C11": 52, "C12": 33, "C44": 20}, "band_gap_eV": {"HSE06": 1.5, "DD-r²SCAN": 1.83, "r²SCAN": 1.17}, "gap_under_pressure_meV_per_GPa": {"HSE06": 86.0, "DD-r²SCAN": 83.7, "r²SCAN": 79.7}, "dipole_to_add_per_unit_charge_for_the_conduction_band_in_HSE06_eV": [3.4, 3.4, 3.4, 0.0, 0.0, 0.0]}, "states": [{"charge": 1, "net_spin_μB": 0, "structure_in_HSE06": {"point_group_within_0.04_Å": "m", "in_words": "One P has 4 Cd at 2.46 to 2.54 Å, and lies on a site of Te, which in the perfect crystal has 4 neighbours at a mean 2.84 Å. A site of Te, which in the perfect crystal has 4 neighbours at a mean 2.84 Å, is empty, with 4 Cd at 3.56 to 3.58 Å from its middle. The host's other largest moves are Cd by 0.78 Å, Cd by 0.72 Å, Cd by 0.72 Å and Cd by 0.72 Å.", "nearest_atoms_Å": ["P 0.01 1.67 -1.67", "Cd -1.82 0.51 -0.51", "Cd 1.39 3.15 -0.17", "Cd 1.39 0.17 -3.15", "Cd -1.45 3.14 -3.14", "Cd 2.05 -3.70 -0.41", "Cd -2.08 -3.73 3.72", "Cd 2.05 0.41 3.69"]}, "Bader_charges_and_volumes_in_HSE06": "P -0.83 e and 32.1 Å³; the perfect host's Cd +0.63 e and 24.9 Å³; the perfect host's Te -0.63 e and 45.7 Å³", "elastic_dipole_eV": {"HSE06": [2.2, 2.6, 2.6, -0.4, -0.1, 0.1], "DD-r²SCAN": [2.2, 2.5, 2.5, -0.4, -0.1, 0.1], "r²SCAN": [2.0, 2.4, 2.4, -0.4, -0.1, 0.1]}, "relaxation_volume_Å3": {"HSE06": 9.9, "DD-r²SCAN": 9.1, "r²SCAN": 8.9}, "relaxation_volume_with_the_Fermi_level_at_the_conduction_band_Å3": {"HSE06": 23.7, "DD-r²SCAN": 22.5, "r²SCAN": 21.7}, "slopes_of_the_formation_energy": {"meV_per_%_of_biaxial_strain": {"(0 0 1), (0 1 0)": {"HSE06": -15, "DD-r²SCAN": -13, "r²SCAN": -12}, "(1 0 0)": {"HSE06": -22, "DD-r²SCAN": -21, "r²SCAN": -20}}, "meV_per_%_of_strain_under_uniaxial_stress": {"[1 1 0], [1 0 -1], [0 1 1]": {"HSE06": -8, "DD-r²SCAN": -7, "r²SCAN": -7}, "[1 -1 0], [1 0 1]": {"HSE06": -7, "DD-r²SCAN": -6, "r²SCAN": -6}, "[0 1 -1]": {"HSE06": -15, "DD-r²SCAN": -14, "r²SCAN": -13}}}}], "agreement_of_the_methods": "Each of the defect's volumes and slopes has 3 methods. Of the 5 that aren't close to zero, they agree on every sign, and their range is a median 10% of the largest size.", "series_in_HSE06": {"hydrostatic_pressure": {"volume_change_%": [-1.5, 0.0, 1.5], "pressure_GPa": [0.61, 0.0, -0.57], "band_gap_eV": [1.552, 1.501, 1.45], "charge_+1": {"change_in_formation_energy_meV": [34, 0, -40], "the_same_at_the_conduction_band_meV": [85, 0, -90], "mean_distance_from_P_to_its_4_nearest_Cd_Å": [2.498, 2.508, 2.519], "mean_distance_from_an_empty_site_of_Te_to_its_neighbours_Å": [3.525, 3.565, 3.603]}}, "biaxial_strain_on_(0 0 1)_unless_another_is_named": {"strain_%": [-2.0, -1.0, 0.0, 1.0, 2.0], "stress_GPa": [-0.88, -0.43, 0.0, 0.41, 0.79], "volume_change_per_unit_strain": 0.7, "band_gap_eV": [1.487, 1.497, 1.501, 1.427, 1.356], "rise_of_the_valence_top_beyond_its_mean_slope_meV": [56, 27, 0, 48, 92], "what_spin–orbit_coupling_would_add_to_that_rise_meV": [2, 1, 0, -23, -43], "charge_+1": {"plane": ["(0 0 1)", "(0 0 1)", null, "(1 0 0)", "(1 0 0)"], "change_in_formation_energy_meV": [66, 37, 0, 22, 30], "the_same_at_the_conduction_band_meV": [52, 33, 0, -52, -115], "mean_distance_from_P_to_its_4_nearest_Cd_Å": [2.497, 2.503, 2.508, 2.512, 2.517], "mean_distance_from_an_empty_site_of_Te_to_its_neighbours_Å": [3.533, 3.549, 3.565, 3.586, 3.607]}}, "uniaxial_stress_along_[1 1 0]_unless_another_is_named": {"strain_%": [-1.0, 0.0, 1.0], "stress_GPa": [-0.42, 0.0, 0.41], "volume_change_per_unit_strain": 0.35, "band_gap_eV": [1.472, 1.501, 1.464], "rise_of_the_valence_top_beyond_its_mean_slope_meV": [40, 0, 24], "what_spin–orbit_coupling_would_add_to_that_rise_meV": [-18, 0, -5], "charge_+1": {"direction": ["[1 -1 0]", null, "[0 1 -1]"], "change_in_formation_energy_meV": [44, 0, 6], "the_same_at_the_conduction_band_meV": [16, 0, -30], "mean_distance_from_P_to_its_4_nearest_Cd_Å": [2.506, 2.508, 2.509], "mean_distance_from_an_empty_site_of_Te_to_its_neighbours_Å": [3.558, 3.565, 3.576]}}}, "run_times": ["r²SCAN relaxation and search for lower states of the perfect supercell, in the DFT code (256 atoms): 874 s on 32 vCPUs (Intel Xeon).", "r²SCAN relaxation, in the DFT code, 2 runs (255 atoms): 356 to 579 s each on 32 vCPUs (AMD EPYC 9755, Intel Xeon 6975P-C).", "HSE06 relaxation and search for lower states of the perfect supercell, in the DFT code (256 atoms): 171 s on one H100.", "HSE06 relaxation and search for lower states, in the DFT code (255 atoms): 184 s on one H100.", "HSE06 relaxations and searches for lower states under strain of the perfect supercell, in the DFT code, 5 runs (256 atoms): 313 to 651 s each on one H100.", "HSE06 relaxations and searches for lower states under strain, in the DFT code (255 atoms): 1,320 s on one H100.", "DD-r²SCAN relaxation and search for lower states of the perfect supercell, in the DFT code (256 atoms): 246 s on one H100.", "DD-r²SCAN relaxation and search for lower states, in the DFT code (255 atoms): 262 s on one H100.", "r²SCAN relaxation and search for lower states, in the DFT code (255 atoms): 840 s on 32 vCPUs (AMD EPYC 9755)."]}